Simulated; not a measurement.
{"formula": "Gd6BCl12", "space_group": "R-3", "property": "effective masses", "method": {"name": "r²SCAN+rVV10 without spin–orbit coupling or phonons, as the bare bands' conductivity masses, averaged over each edge's carriers at 300 K", "program": "The DFT code and BoltzTraP2 26.3.1", "known_error": "We have no test on magnets, whose masses depend strongly on the functional."}, "notes": ["A carrier's mass is the harmonic mean over directions.", "The distance to the next band is the least at one k-point, among the states within 0.1 eV of the edge.", "A density-of-states mass is that of one band with both spins which would hold as many carriers.", "Spin–orbit coupling on its heavy atoms can change the masses markedly.", "The moments are held in their order, which a real crystal may have lost at 300 K. Another order, even of nearly the same energy, can halve or double a heavy mass.", "Coordinates of k are in the reciprocal axes of the conventional cell.", "The remaining notes are on the crystal's structure and ground state.", "r²SCAN+rVV10 can choose the wrong magnetic order, or give one to a crystal that really has none."], "caution": "Some of these results are doubtful; see the notes after them.", "structure": {"cell": {"a": 14.123, "c": 8.905}, "sites": [["Gd", "18f", 0.0421, 0.1646, 0.8219], ["B", "3a", 0, 0, 0], ["Cl", "18f", 0.0313, 0.5865, 0.6643], ["Cl", "18f", 0.048, 0.1859, 0.3408]], "relaxed_in": "r²SCAN+rVV10", "starting_structure": "a guess, made by putting other elements into another crystal's structure, and relaxing or resizing it with learned potentials"}, "values": {"electron_mass_mₑ": 1.6, "electron_masses_by_direction_mₑ": {"in the ab plane": 1.4, "along c": 2.3}, "electron_density_of_states_mass_mₑ": 2.6, "effective_density_of_conduction_states_at_300_K_per_cm3": 1.1e+20, "conduction_bottom_at": "near k = (0.46, 0.15, 0.12)", "distance_to_the_next_conduction_band_of_its_spin_eV": 0.0, "distance_to_the_conduction_bottom_of_the_other_spin_eV": 0.38, "hole_mass_mₑ": 1.9, "hole_masses_by_direction_mₑ": {"in the ab plane": 1.9, "along c": 1.9}, "hole_density_of_states_mass_mₑ": 1.2, "effective_density_of_valence_states_at_300_K_per_cm3": 3.2e+19, "valence_top_at": "zone-boundary point k = (0, 1, 0.5)", "distance_to_the_next_valence_band_of_its_spin_eV": 1.44, "distance_to_the_valence_top_of_the_other_spin_eV": 1.14}, "ground_state": {"method": "r²SCAN+rVV10", "program": "dft", "energy_above_hull_meV_per_atom": 21, "magnetic_order": "ferromagnetic", "kind_of_order_is_decided_in_this_method": false}, "notes_on_the_results": {"notes": ["The gap of these bands, 0.11 eV, is well under HSE06's, 0.39, so their edges may be other states than the real ones, or have other shapes.", "The remaining notes are on the crystal's structure and ground state.", "The magnetic order is undecided, since the lowest states are too close to rank with confidence.", "The gap depends on the order: in r²SCAN+rVV10 and on the same k-points, another state, with opposed spins and no net moment, has a gap that is 0.09 eV wider.", "In r²SCAN+rVV10, a gap as narrow as this crystal's is often half the real one, or less."]}, "run_times": {"this_property": ["r²SCAN+rVV10 single point with band energies, 10 runs (19 atoms, 128 k-points, spin-polarised): from 14 s (bands at 1 k-point) to 2.5 min (bands at 160 k-points) on 16 vCPUs, summing to 13 min.", "BoltzTraP2, band interpolation and Boltzmann transport (19 atoms, 4 bands, 524 irreducible k-points): 11 s on 4 vCPUs (AMD EPYC).", "Together these used 3.4 vCPU-hours."]}}